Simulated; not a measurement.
{"interface": "coincidence interface of Mo(110) with Ta-terminated WC-type TaN(0001)", "series": ["Clean interfaces of Mo(110) with liners and caps", "Clean interfaces of conductors with Ta-terminated WC-type TaN(0001)"], "method": "Plane-wave PAW r²SCAN in our DFT code, at 0 K, with a smooth cutoff centred on 510 eV. The cell is a superlattice of 188 atoms and 105 Å², with no vacuum. The wire, Mo, has its own lattice, and its partner is strained to fit. The atoms and the period were relaxed with 3×2 k-points in the plane and 0.25 eV of Gaussian smearing. The works are from single points with 6×3 k-points and 0.2 eV, extrapolated to no smearing, each with a search for lower electronic states, magnetic ones included. The superlattice's k-points are staggered along z on purpose, for which our DFT code can warn of an asymmetric mesh. A parted cell has 13 Å of vacuum and a dipole correction, and was shaken and relaxed, with the atoms at the superlattice's second interface held. No reconstruction of a bare face was searched for. r²SCAN+rVV10, PBEsol and RPBE are single points on those structures, scaled to their own volumes of Mo.", "search": "The learned potentials PET-MAD-XS and PET-MAD proposed forms of a slab, in two independent searches. They made 55 relaxations and 96 short anneals, over translations of one crystal and over the number of Mo atoms at the interface. DFT's low forms then had 4 anneals of 20 ps on another learned potential. The orientation and the partner's termination were chosen, and not searched. The interface was kept sharp, so mixing and reaction weren't tried. r²SCAN relaxed 4 of the forms. The lowest (on the finer mesh, where several were close), or a more symmetric one within 0.03 eV of it, was closed into the superlattice, whose second interface is as cut. That was relaxed again when shaken, and with the potential's likeliest vacancies and extra Mo atoms. Nothing there was over 0.05 eV lower.", "known_errors": "On the same structures of nine interfaces with small repeats and no magnetic metal, two of them with compound wires, VASP's r²SCAN (with rVV10 for one), on other k-points, gave works of separation within 0.05 J/m², and within 1.4%, of our DFT code's. In 12 interfaces with elemental wires that were drawn at random, and in five on SiO2, further anneals of twice the length, from another seed, found no form over 0.05 eV lower. No conductor's thickness was tested. A real liner is often amorphous, off its formula, oxidised or mixed with the wire, and a small cell has no widely spaced misfit dislocations.", "lab_check": "This sort missed its lab check, of works of adhesion. Differences between pairs were off by 1.35 J/m², or 143% of their measured size. Ours was the weakest of the one to three interfaces that we calculated for a pair. Those are at 0 K, and their bare faces can be far more reactive than real ones, while most measurements were made hot.", "works": {"about": "The work of adhesion parts the two materials, and leaves a perfect face of Mo. It's also the work of separation. The last work parts the wire itself, and leaves its 15 nearest atoms in the cell on the partner, in the nearest minimum.", "work_of_adhesion_J_m2": {"r²SCAN": 5.8, "r²SCAN+rVV10": 6.46, "PBEsol": 5.93, "RPBE": 5.08}, "work_of_parting_within_the_wire_J_m2": {"r²SCAN": 6.04, "r²SCAN+rVV10": 6.72, "PBEsol": 6.27, "RPBE": 5.28}, "weaker_cut_by_the_works_of_separation_and_of_parting": {"between the materials": ["r²SCAN", "r²SCAN+rVV10", "PBEsol", "RPBE"]}}, "r²SCAN": {"surface_cells_of_wire_and_partner": [15, 14], "angle_between_their_shortest_lattice_vectors_deg": 0.4, "wire_strain_percent": 0, "partner_principal_strains_percent": [1.4, -0.7], "wire_thickness_A": 13.5, "partner_thickness_A": 11.0, "wire_atoms_in_a_full_layer": 15, "wire_atoms_added_at_the_interface": 0, "wires_outer_layers": [{"atoms": 15, "spacing_from_the_partners_first_layer_A": 2.37}], "pairs_across_the_interface": {"Mo-N": {"shortest_A": 3.87}, "Mo-Ta": {"shortest_A": 2.72, "within_3.89_A": {"pairs_per_nm2": 53.2, "mean_A": 3.09}}}, "layers": {"the wire's first layer": {"Mo": {"atoms": 15, "bader_charge_e": -0.13, "range_of_heights_A": 0.11}}, "the partner's first layer": {"Ta": {"atoms": 14, "bader_charge_e": 0.97, "range_of_heights_A": 0.03}}, "the wire's middle": {"Mo": {"atoms": 30, "bader_charge_e": -0.01}}, "the partner's middle": {"N": {"atoms": 14, "bader_charge_e": -1.67}, "Ta": {"atoms": 28, "bader_charge_e": 1.68}}}, "work_functions_of_the_bare_faces_eV": {"wire": 4.58, "partner, as strained": 5.1}, "sum_of_the_sizes_of_the_atoms_moments_muB": {"joined": 0.0, "parted between the materials": 4.2, "parted within the wire": 0.0}, "with_more_or_fewer_of_the_wires_atoms": {"about": "These are on the relaxations' mesh, with atoms taken from or given to bulk Mo. The search's slabs have only about 8 Å of the wire, with a free face, and could slide and rebuild. The defects began in the wire's first two layers, and were relaxed with the period and the second interface held, so the two can differ.", "lowest_formation_energy_found_in_the_superlattice_eV": {"vacancy": 2.91, "extra atom": 5.31}, "lowest_slab_found_by_atoms_added_eV": {"-1": 2.91, "0": 0.0, "+1": 5.44}}}, "structure": {"about": "The superlattice's repeat, relaxed in r²SCAN, in Å. The interface is at z = 12.28, with the wire below it, and x is the wire's [-111].", "cell": [[0.0, -7.718, 0.0], [13.643, 0.0, 0.0], [-0.869, -1.413, 24.556]], "atoms": ["Mo 11.885 -5.521 0.004", "Mo 7.350 -4.150 2.133", "Mo 6.445 -1.567 2.138", "Mo 8.256 -6.732 2.138", "Mo 5.540 -6.706 2.149", "Mo 9.162 -1.596 2.152", "Mo 4.634 -4.130 2.161", "Mo 10.071 -4.175 2.168", "Mo 3.722 -1.557 2.172", "Mo 10.985 -6.751 2.179", "Mo 2.809 -6.704 2.184", "Mo 11.901 -1.605 2.187", "Mo 12.815 -4.171 2.202", "Mo 1.897 -4.138 2.202", "Mo 0.080 -6.732 2.216", "Mo 0.987 -1.576 2.217", "Mo 8.249 -2.870 4.383", "Mo 9.158 -5.447 4.383", "Mo 7.341 -0.293 4.384", "Mo 6.436 -5.434 4.387", "Mo 10.068 -0.305 4.389", "Mo 5.532 -2.857 4.393", "Mo 10.978 -2.877 4.397", "Mo 4.628 -0.282 4.401", "Mo 11.890 -5.446 4.405", "Mo 3.722 -5.429 4.407", "Mo 12.803 -0.298 4.409", "Mo 0.075 -2.868 4.410", "Mo 2.814 -2.860 4.410", "Mo 1.904 -0.290 4.410", "Mo 0.990 -5.438 4.410", "Mo 10.976 -6.730 6.624", "Mo 10.065 -4.161 6.624", "Mo 11.890 -1.583 6.627", "Mo 12.806 -4.154 6.630", "Mo 9.156 -1.591 6.630", "Mo 0.080 -6.725 6.633", "Mo 0.993 -1.578 6.637", "Mo 8.249 -6.735 6.639", "Mo 1.902 -4.146 6.645", "Mo 7.342 -4.159 6.647", "Mo 6.437 -1.582 6.651", "Mo 2.810 -6.715 6.652", "Mo 5.530 -6.723 6.654", "Mo 4.624 -4.146 6.656", "Mo 3.717 -1.570 6.656", "Mo 12.804 -8.012 8.819", "Mo 11.898 -5.451 8.823", "Mo 0.070 -2.855 8.834", "Mo 10.988 -2.888 8.837", "Mo 10.075 -8.038 8.848", "Mo 0.983 -5.419 8.855", "Mo 9.162 -5.466 8.856", "Mo 8.252 -2.888 8.869", "Mo 1.899 -7.988 8.871", "Mo 2.815 -2.844 8.881", "Mo 7.346 -8.025 8.886", "Mo 3.725 -5.420 8.893", "Mo 6.442 -5.443 8.902", "Mo 4.631 -7.998 8.903", "Mo 5.536 -2.861 8.907", "Mo 10.066 -4.244 11.037", "Mo 10.966 -6.785 11.039", "Mo 0.991 -1.523 11.049", "Mo 1.900 -4.052 11.064", "Mo 9.173 -1.692 11.067", "Mo 11.878 -1.611 11.072", "Mo 0.069 -6.718 11.073", "Mo 12.794 -4.170 11.090", "Mo 2.802 -6.609 11.099", "Mo 8.279 -6.833 11.103", "Mo 3.711 -1.481 11.127", "Mo 7.374 -4.233 11.128", "Mo 6.461 -1.618 11.139", "Mo 4.627 -4.092 11.141", "Mo 5.545 -6.713 11.143", "Ta 2.639 -2.403 13.452", "Ta 3.615 -5.138 13.454", "Ta 4.585 -7.850 13.458", "Ta 1.654 -7.353 13.459", "Ta 8.450 -3.213 13.460", "Ta 5.550 -2.832 13.462", "Ta 7.479 -8.220 13.462", "Ta 9.423 -5.953 13.463", "Ta 6.513 -5.525 13.463", "Ta 0.666 -4.555 13.469", "Ta 10.394 -1.009 13.470", "Ta -0.317 -1.733 13.474", "Ta 11.370 -3.810 13.479", "Ta 12.347 -6.625 13.480", "N 1.967 -5.623 14.912", "N 0.987 -2.847 14.916", "N 2.945 -8.380 14.916", "N 3.922 -3.406 14.925", "N 0.005 -7.773 14.929", "N 4.897 -6.139 14.934", "N 5.870 -1.150 14.940", "N 12.667 -4.980 14.942", "N 6.842 -3.876 14.942", "N 7.813 -6.606 14.943", "N 8.782 -1.627 14.945", "N 11.690 -2.195 14.946", "N 9.750 -4.376 14.947", "N 10.717 -7.138 14.947", "Ta 2.610 -2.284 16.349", "Ta 1.635 -7.239 16.349", "Ta 3.584 -5.037 16.351", "Ta 0.661 -4.469 16.352", "Ta -0.315 -1.695 16.353", "Ta 4.559 -7.783 16.354", "Ta 5.534 -2.805 16.355", "Ta 12.352 -6.638 16.356", "Ta 6.507 -5.544 16.356", "Ta 8.454 -3.311 16.356", "Ta 7.480 -8.284 16.356", "Ta 9.427 -6.061 16.357", "Ta 11.376 -3.867 16.358", "Ta 10.402 -1.102 16.358", "N 0.011 -7.758 17.794", "N 0.986 -2.811 17.795", "N 12.680 -4.985 17.796", "N 11.704 -2.216 17.796", "N 1.961 -5.579 17.796", "N 2.935 -8.341 17.797", "N 10.728 -7.169 17.797", "N 9.754 -4.411 17.798", "N 3.910 -3.377 17.798", "N 6.834 -3.891 17.799", "N 8.781 -1.660 17.799", "N 7.808 -6.633 17.799", "N 4.885 -6.125 17.799", "N 5.860 -1.150 17.800", "Ta 12.352 -6.632 19.235", "Ta 11.376 -3.863 19.237", "Ta -0.316 -1.688 19.237", "Ta 10.402 -8.818 19.238", "Ta 0.660 -4.463 19.239", "Ta 9.428 -6.062 19.240", "Ta 8.454 -3.314 19.240", "Ta 6.507 -5.551 19.241", "Ta 7.481 -8.289 19.241", "Ta 1.635 -7.235 19.241", "Ta 5.533 -2.812 19.243", "Ta 2.609 -2.283 19.244", "Ta 4.558 -7.788 19.244", "Ta 3.584 -5.039 19.245", "N 11.691 -2.184 20.647", "N 10.722 -7.134 20.647", "N 12.665 -4.963 20.648", "N 9.754 -4.379 20.650", "N 8.786 -1.635 20.653", "N 0.000 -7.752 20.654", "N 7.815 -6.620 20.654", "N 6.843 -3.892 20.656", "N 5.870 -8.884 20.660", "N 4.897 -6.154 20.668", "N 0.981 -2.828 20.669", "N 3.920 -3.416 20.677", "N 1.963 -5.614 20.679", "N 2.942 -8.382 20.681", "Ta 12.346 -6.585 22.113", "Ta -0.320 -1.687 22.116", "Ta 0.659 -4.514 22.120", "Ta 11.368 -3.779 22.121", "Ta 1.644 -7.328 22.127", "Ta 10.396 -8.712 22.130", "Ta 6.519 -5.566 22.134", "Ta 7.483 -8.258 22.134", "Ta 9.424 -5.961 22.135", "Ta 8.451 -3.240 22.135", "Ta 5.555 -2.869 22.136", "Ta 2.633 -2.399 22.138", "Ta 4.587 -7.881 22.140", "Ta 3.614 -5.156 22.143", "Mo 6.496 -1.708 24.453", "Mo 5.579 -6.804 24.455", "Mo 7.412 -4.329 24.458", "Mo 4.663 -4.190 24.464", "Mo 8.324 -6.941 24.472", "Mo 3.753 -1.593 24.488", "Mo 9.227 -1.818 24.501", "Mo 0.110 -6.864 24.507", "Mo -0.805 -4.305 24.513", "Mo 2.850 -6.743 24.521", "Mo 1.029 -1.684 24.532", "Mo 10.121 -4.386 24.538", "Mo 1.947 -4.206 24.545", "Mo 11.922 -1.756 24.546"]}, "run_times": ["search for the interface's forms with the learned potentials PET-MAD-XS and PET-MAD, 2 runs (158 atoms): 640 to 1,039 s each on 16 vCPUs (AMD EPYC).", "r²SCAN relaxation of a bulk crystal, in our DFT code, 2 runs (2 atoms): 7 to 16 s each on 8 vCPUs (AMD EPYC).", "r²SCAN relaxation, in our DFT code, 13 runs (157 to 189 atoms): 14 to 29 s each on one H200.", "anneals by molecular dynamics, and relaxations with a learned potential, and not DFT (158 atoms): 572 s on one shared H100.", "search for the second interface's translation with the learned potential PET-MAD (188 atoms): 168 s on 8 vCPUs (AMD EPYC).", "r²SCAN relaxation, in our DFT code (188 atoms): 18 s on one H100.", "search for vacancies and extra atoms with the learned potential PET-MAD (188 atoms): 141 s on 16 vCPUs (AMD EPYC).", "r²SCAN single point, in our DFT code, 3 runs (188 atoms): 78 to 473 s each on one H200.", "r²SCAN+rVV10 relaxation of a bulk crystal, in our DFT code (2 atoms): 8 s on 8 vCPUs (AMD EPYC).", "r²SCAN+rVV10 single point, in our DFT code, 3 runs (188 atoms): 79 to 581 s each on one H200.", "PBEsol relaxation of a bulk crystal, in our DFT code (2 atoms): 7 s on 8 vCPUs (AMD EPYC).", "PBEsol single point, in our DFT code (188 atoms): 47 s on one H100.", "RPBE relaxation of a bulk crystal, in our DFT code (2 atoms): 9 s on 8 vCPUs (AMD EPYC).", "RPBE single point, in our DFT code, 3 runs (188 atoms): 44 to 79 s each on one H200.", "PBEsol single point, in our DFT code, 2 runs (188 atoms): 68 to 70 s each on one H200."]}